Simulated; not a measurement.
{"series": "Selective deposition: HfCp₂Me₂ [bis(cyclopentadienyl)dimethylhafnium] on a layer of aniline on each surface", "what_changes": "the surface", "about": "These values are gathered from the members' own records, and the series may have further members that aren't given here. A pair of members is compared in the methods that have both. The methods disagree on it if two put it in opposite orders, each by more than any stated margin, and it's otherwise too close to tell if one is within that margin. Signs are counted likewise. A percentage is null where the mean size is within the margin. Agreement between methods doesn't show that they're right.", "quantities": [{"quantity": "the whole precursor's adsorption energy on the full layer, in eV", "methods_and_checks": ["Plane-wave PAW DFT on slabs in the DFT code. Learned potentials proposed the structures, r²SCAN+rVV10 converged them, and any other method is a single point on those. Energies have no zero-point terms. Each member has the fastest of its searched reactions, by transition-state theory at 250 °C and 10 Pa, so the sort can change along the series. A product can fall back until its by-product leaves, or until a further step uses it up, which is assumed to take a second. An H atom that splits off an arriving molecule on a metal is assumed not to return. The layer is one packing in a small periodic cell, on an ideal slab, and a missing molecule repeats in every cell. A real layer has a range of gaps, and boundaries and dirt, and can spread aside to make room. A co-reactant can also change it, as by hydrolysing a silane's remaining ligands. So these numbers don't say whether a real film grows. No barrier in a layer has been checked against a measurement. Forty cases on layers were searched again, from another seed and with twice the effort. In r²SCAN+rVV10, 76 bound states moved by 0.06 eV on average (5% of the binding), and three were lower by 0.2 to 0.9 eV. 126 reactions' tops moved by 0.15 eV (13% of their mean distance from the gas's level): 12 were lower by 0.2 to 1.3 eV, and 14 higher by 0.2 to 1.0. So the fastest rate at 250 °C moved over a hundredfold on 17 of 75 faces. Both searches share their potentials and their rules for sites, and can miss the same path. These are calculated steps on ideal slabs, and no forecast of whether or where a film grows, even where the methods agree. A rule that we built on such steps called 22 of 50 published cases of selective deposition rightly (44%), where always saying “no selectivity” gets 25."], "members": [{"member": "amorphous HfO₂ with 6.7 OH per nm²", "r²SCAN+rVV10": -0.67, "rev-vdW-DF2": -0.58, "optB88-vdW": -0.85, "HSE06-D3(BJ)": -0.72, "ωB97M-V": -0.8}, {"member": "bare Ru(0001)", "r²SCAN+rVV10": -0.94, "rev-vdW-DF2": -0.72, "optB88-vdW": -0.93}]}, {"quantity": "the energy of the fastest reaction's top on the full layer, from the reactants, in eV"}, {"quantity": "the whole precursor's adsorption energy on the layer with one molecule missing, in eV", "methods_and_checks": ["Plane-wave PAW DFT on slabs in the DFT code. Learned potentials proposed the structures, r²SCAN+rVV10 converged them, and any other method is a single point on those. Energies have no zero-point terms. Each member has the fastest of its searched reactions, by transition-state theory at 250 °C and 10 Pa, so the sort can change along the series. A product can fall back until its by-product leaves, or until a further step uses it up, which is assumed to take a second. An H atom that splits off an arriving molecule on a metal is assumed not to return. The layer is one packing in a small periodic cell, on an ideal slab, and a missing molecule repeats in every cell. A real layer has a range of gaps, and boundaries and dirt, and can spread aside to make room. A co-reactant can also change it, as by hydrolysing a silane's remaining ligands. So these numbers don't say whether a real film grows. No barrier in a layer has been checked against a measurement. Forty cases on layers were searched again, from another seed and with twice the effort. In r²SCAN+rVV10, 76 bound states moved by 0.06 eV on average (5% of the binding), and three were lower by 0.2 to 0.9 eV. 126 reactions' tops moved by 0.15 eV (13% of their mean distance from the gas's level): 12 were lower by 0.2 to 1.3 eV, and 14 higher by 0.2 to 1.0. So the fastest rate at 250 °C moved over a hundredfold on 17 of 75 faces. Both searches share their potentials and their rules for sites, and can miss the same path. These are calculated steps on ideal slabs, and no forecast of whether or where a film grows, even where the methods agree. A rule that we built on such steps called 22 of 50 published cases of selective deposition rightly (44%), where always saying “no selectivity” gets 25."], "members": [{"member": "amorphous HfO₂ with 6.7 OH per nm²", "r²SCAN+rVV10": -0.79, "rev-vdW-DF2": -0.67, "optB88-vdW": -0.97, "HSE06-D3(BJ)": -0.85, "ωB97M-V": -0.92}, {"member": "bare Ru(0001)", "r²SCAN+rVV10": -1.62, "rev-vdW-DF2": -1.32, "optB88-vdW": -1.26}]}, {"quantity": "the energy of the fastest reaction's top on the layer with one molecule missing, from the reactants, in eV"}]}